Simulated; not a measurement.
{"formula": "In4S3", "space_group": "Pnnm", "property": "effective masses", "method": {"name": "r²SCAN+rVV10 without spin–orbit coupling or phonons, as the bare bands' conductivity masses, averaged over each edge's carriers at 300 K", "program": "The DFT code and BoltzTraP2 26.3.1", "known_error": "In our tests against HSE06 with spin–orbit coupling, r²SCAN's mean masses were 8% off for the electrons of 12 semiconductors and 13% off for the holes of nine, which were mostly too light."}, "notes": ["A carrier's mass is the harmonic mean over directions.", "The distance to the next band is the least at one k-point, among the states within 0.1 eV of the edge.", "Coordinates of k are in the reciprocal axes of the conventional cell."], "caution": "The crystal's structure or ground state is in some doubt; see the notes after the results.", "structure": {"cell": {"a": 12.132, "b": 14.986, "c": 3.9}, "sites": [["In", "4g", 0.0274, 0.1889, 0], ["In", "4g", 0.106, 0.4242, 0], ["In", "4g", 0.1412, 0.0288, 0], ["In", "4g", 0.1618, 0.7062, 0], ["S", "4g", 0.3394, 0.095, 0], ["S", "4g", 0.3368, 0.4242, 0], ["S", "4g", 0.3573, 0.766, 0]], "relaxed_in": "r²SCAN+rVV10", "starting_structure": "a guess, made by putting other elements into another crystal's structure, and relaxing or resizing it with learned potentials"}, "values": {"electron_mass_mₑ": 0.23, "electron_masses_by_direction_mₑ": {"along a": 0.22, "along b": 0.23, "along c": 0.24}, "electron_density_of_states_mass_mₑ": 0.3, "effective_density_of_conduction_states_at_300_K_per_cm3": 4.1e+18, "conduction_bottom_at": "near k = (0, 0.11, 0)", "distance_to_the_next_conduction_band_eV": 0.17, "hole_mass_mₑ": 0.36, "hole_masses_by_direction_mₑ": {"along b": 0.18, "along a": 0.45, "along c": 1.7}, "hole_density_of_states_mass_mₑ": 0.57, "effective_density_of_valence_states_at_300_K_per_cm3": 1.1e+19, "valence_top_at": "Γ", "distance_to_the_next_valence_band_eV": 0.25}, "ground_state": {"method": "r²SCAN+rVV10", "program": "dft", "energy_above_hull_meV_per_atom": 21, "magnetic_order": "none"}, "notes_on_the_results": {"notes": ["The remaining notes are on the crystal's structure and ground state.", "At its size, the gap in r²SCAN+rVV10 is typically 20 to 40% too narrow, by our tests, and can be under half the real one."]}, "run_times": {"this_property": ["r²SCAN+rVV10 single point with band energies, 7 runs (28 atoms, 40 k-points): from 8 s (bands at 1 k-point) to 69 s (bands at 320 k-points) on 16 vCPUs (AMD EPYC), summing to 4.9 min.", "BoltzTraP2, band interpolation and Boltzmann transport (28 atoms, 5 bands, 572 irreducible k-points): 11 s on 4 vCPUs (Intel Xeon).", "Together these used 79 vCPU-minutes."]}}